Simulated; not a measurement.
{"film": "amorphous In–Ga–Zn oxide (In:Ga:Zn = 10:1:1)", "defect": "one F in place of an O", "series": "F atoms in place of O in amorphous In–Ga–Zn oxide (In:Ga:Zn = 10:1:1), from site to site", "method": "Plane-wave PAW DFT in our DFT code, at the one k-point (¼, ¼, ¼) and at the film's own fixed lattice. r²SCAN found the structures, with the middle of a smooth cutoff at 330 eV in the searches and then at 540 eV. HSE06, DD-PBE0 and HISS are single points at those structures, at 510 eV. DD-PBE0 has 1/ε∞ = 0.25 of exact exchange, by the film's calculated ε∞, and HISS is a double range-separated hybrid. An even number of electrons was relaxed without spin, and then tested for a lower magnetic state in r²SCAN, but not in the hybrids. \"HSE06, relaxed\" is no single point, but has each structure converged again in HSE06. At each charge DFT relaxed starting structures about the site. Where a first round of those gave a form of the wanted sort, with an even number of electrons, a learned potential proposed more. The lowest form of that sort was taken, which needn't be the lowest in the cell. Where hops were searched, it then settled, step by step, into any lower minimum that it reaches with its charge kept, either over less than 0.2 eV or, if that minimum is no hop away, by a way no higher than its lowest hop. The film wasn't annealed about it. At +1 it's the ion F⁻ at the chosen O's site, or within 2.5 Å of it. At −1, r²SCAN searched for a form that traps two further electrons on metals, of which one lies within 4.2 Å of that site or of the ion. Where there is none, or the level (+1/−1) lies over the conduction edge, it's a shallow donor as far as this search shows, and any such trap is at most metastable. Its starts had the ion at or beside its site, so that form and level are for an ion that has had no time to diffuse away. Parting into a neutral vacancy and a distant ion is often lower, and is estimated apart, where both were calculated. That adds the vacancy's formation energy to that of the added ion that is its cell's lowest in r²SCAN, with no interaction or barrier. Charge 0 wasn't searched, since all three traps of one electron that we tested gave it to the band in a larger cell. A hop moves the defect by over 1.5 Å, or changes which anions are bonded to each other. It keeps its charge all the way, and in r²SCAN has a barrier back of at least 0.15 eV. Ways on which the charge leaves for a band weren't aimed at, and don't count. A move of under 2.5 Å counts only if the ion both loses a metal and gains one. Changing places with an O was hardly searched. A hop may only cross the void that it's in, and leaving that can take several times as much, so the lowest doesn't show how mobile it is. Its hops were aimed at places between the film's atoms. Most leave its own site vacant, though an O may move in. Those by way of a second vacancy, which may be far lower, weren't searched. A hop's barrier is r²SCAN's highest saddle over the start, with no zero-point energy or correction for images. Where it has several, those within 0.1 eV of that one were tested too, and some lower ones, as where its prefactor is large. Its rate adds the waiting time over any of them that lengthens the wait by a quarter or more in some method. An untested one may still be the slowest. A rate is along that one way, and counts no time in any minimum but the start. A hop's end may fall further. A single hop may be undone, so these aren't the activation energies of diffusion. Climbing-image nudged elastic bands (NEBs) ran towards the likeliest neighbouring minima. A saddle was sought at each hump, and any that converged was relaxed down both sides, until saddles, or NEBs with no hump, joined the two ends, or a few rounds had run. The lowest hops found are given, with each sort of end in turn. Rates are from harmonic transition-state theory with quantum modes and no thermal expansion, times Skodje and Truhlar's tunnelling factor for a parabolic barrier. A prefactor is one saddle's rate divided by exp(−barrier/kT), so it includes the zero-point energy, which the barrier leaves out. Every method's rate has r²SCAN's prefactor, in which any other mode within 15 cm⁻¹ of zero counts as 15. The modes are the whole cell's, at the lower cutoff. Structures and charges are r²SCAN's. A way that was still unjoined after a few rounds of NEBs was dropped, unless those put it under every joined hop, in which case more were run. In, Ga and Zn count as bonded to O, F or N within 2.65, 2.35 and 2.5 Å, and to Cl within 0.35 more. Two anions are bonded within 2.1 Å, or 2.3 with Cl. A metal's count of O leaves out an added O₂. Its bond to O is broken or made if it passes that length by 0.15 Å on both sides.", "film's_making": "The film is modelled by 7 cubic, periodic and stoichiometric cells of 177 atoms, with no surface and no hydrogen of their own. A learned potential cooled each from a melt, at 30 K/ps from 1,900 to 700 K, at no pressure. Most compositions were cooled more slowly, but those like this one then tend to crystallise. 1 more of this film's cells was dropped for beginning to crystallise. r²SCAN relaxed the cells to zero pressure, though a cube keeps a shear stress of about 1 GPa, and aged them: it put a vacancy (neutral, and +2) or a proton at each O, or a hydride beside each metal atom, relaxed, undid that and relaxed again, and kept any form that was over 0.04 eV lower with no O–O or metal–metal bond. A wider search can still find lower ones. A sputtered or ALD film isn't made so, and its structure may differ.", "known_errors": "At 14 sites of seven such defects in two compositions, r²SCAN's search was repeated with about twice the starts and paths. Two, of F and Cl in an O's place, found lower starts and hadn't ended. Of the others' 14 lowest barriers, eight stayed within 0.05 eV, and six fell, by 3 to 23%, so a lower hop is often missed. Converged again in cells four times as large, in r²SCAN at the lower cutoff, 13 barriers moved by 0.06 eV (root mean square; 4% of their mean), and one of them by about 20%. Another, which moves 26 atoms, didn't converge there. At the same structures, 94 r²SCAN barriers, none of them O₂'s, differed in VASP by 0.05 eV (root mean square; 4% of their mean), and the oxide ion's by 9%. Against the RPA at the same structures, 131 barriers of F, Cl, N₂ and the oxide ion differed by 8% in r²SCAN, 4% in HSE06, 5% in DD-PBE0 and 14% in HISS (root mean squares, over their mean of 1.3 eV). These defects' prefactors weren't tested, and nor was the harmonic approximation.", "lab_check": "We know of no measured barrier or rate that is surely this defect's, so these values are unchecked.", "cell": {"atoms": "In60 Ga6 Zn6 O105", "side_Å": 13.34, "film's_density_g/cm³": 6.57}, "site": "cell 1, site 130 (In3), an O that was chosen at random, apart from its cell's others", "charges": [{"charge": "+1", "start": {"it_is": "a fluoride ion", "its_anions": [{"atom": "F", "its_metals_(and_how_many_O_each_has)": "In at 2.19 Å (4 O), In at 2.30 Å (5 O), In at 2.35 Å (4 O)", "Bader_charge_e": -0.8}]}, "search": "18 relaxations at neighbouring places, 17 NEBs and 15 saddles, some of which may be the same", "hops": [{"hop": "F moves to another place", "its_move_Å": 2.8, "its_metals": {"kept": "In", "lost": "In2", "gained": "In"}, "from_its_site_at_the_start_and_the_end_Å": [0.1, 2.8], "an_O_ends_within_1_Å_of_where_it_was": false, "saddles_on_the_way": 3, "at_the_highest": "a rearrangement on the way", "film's_change": {"furthest_move": "F by 2.80 Å", "move_over_0.5_Å": "1 F, 5 O and 1 In", "bonds_broken": "5 In–O", "bonds_made": "4 In–O and 1 Zn–O"}, "saddle": {"its_unstable_mode_moves_most": "O", "its_anions": [{"atom": "F", "its_metals_(and_how_many_O_each_has)": "In at 2.10 Å (4 O), In at 2.15 Å (4 O)", "Bader_charge_e": -0.8}], "moving_O's_metals": "In at 2.13 Å (5 O), In at 2.20 Å (5 O), In at 2.63 Å (6 O)", "atoms_within_3.5_Å_of_the_moving_O_xyz": "O 0.00 0.00 0.00; In -1.59 1.04 0.96; In 1.28 1.37 -1.15; In 1.54 -2.05 -0.61; O 2.63 -0.09 -0.29; In -1.13 -0.46 -2.60; In 2.20 -0.11 1.93; O -0.01 1.29 -2.72; O 0.49 -1.84 -2.52; O -1.41 0.01 2.93; O -3.27 -0.22 1.02; O 1.45 3.12 -0.12; O 2.27 -2.19 1.44", "imaginary_wavenumber_cm⁻¹": 103}, "end": {"it_is": "a fluoride ion", "its_anions": [{"atom": "F", "its_metals_(and_how_many_O_each_has)": "In at 2.09 Å (4 O), In at 2.16 Å (4 O)", "Bader_charge_e": -0.8}]}, "end_over_the_start_eV": {"r²SCAN": 1.65, "HSE06": 1.71, "DD-PBE0": 1.71, "HISS": 1.83, "HSE06, relaxed": 1.7}, "barrier_eV": {"r²SCAN": 1.84, "HSE06": 1.94, "DD-PBE0": 1.94, "HISS": 2.11, "HSE06, relaxed": 1.93}, "barrier's_range_across_methods": {"eV": 0.27, "percent_of_their_mean": 14}, "zero-point_change_eV": -0.03, "other_saddles_that_slow_it": [{"over_r²SCAN's_highest_eV": {"r²SCAN": -0.01, "HSE06": -0.04, "DD-PBE0": -0.03, "HISS": -0.04}, "imaginary_wavenumber_cm⁻¹": 39, "zero-point_change_eV": -0.02, "prefactor_THz": {"100 °C": 6.4, "250 °C": 6.0, "400 °C": 5.8}}], "rates": {"100 °C": {"prefactor_THz": 14.0, "log10_of_the_rate_per_second": {"r²SCAN": -12.1, "HSE06": -13.3, "DD-PBE0": -13.3, "HISS": -15.5, "HSE06, relaxed": -13.1}, "range_in_decades": 3.4}, "250 °C": {"prefactor_THz": 13.0, "log10_of_the_rate_per_second": {"r²SCAN": -5.0, "HSE06": -5.9, "DD-PBE0": -5.9, "HISS": -7.5, "HSE06, relaxed": -5.7}, "range_in_decades": 2.4}, "400 °C": {"prefactor_THz": 13.0, "log10_of_the_rate_per_second": {"r²SCAN": -1.1, "HSE06": -1.8, "DD-PBE0": -1.8, "HISS": -3.0, "HSE06, relaxed": -1.7}, "range_in_decades": 1.9}}, "notes": ["Its rates count the other saddle given too, while the barrier and the prefactor beside them are those of r²SCAN's highest alone. A height over it is from single points at both saddles, as the search left them, with spin tested only at a narrow gap. Relaxed HSE06 takes HSE06's."]}], "barriers_of_the_other_hops_that_were_found,_in_r²SCAN_at_the_lower_cutoff_eV": [1.96, 2.54, 2.59, 2.66, 3.6], "notes": ["r²SCAN's search also met a minimum 0.20 eV under the start, with the defect 3.0 Å away and 2 of the atoms moved by over 0.5 Å."]}], "note_on_the_runs": "A run of rough relaxations has up to four, with the time of all and the steps of the longest.", "run_times": ["rough r²SCAN relaxations of a search, in our DFT code, 5 runs (177 atoms): 555 to 809 s each on 4 vCPUs (AMD EPYC, Intel Xeon).", "rough r²SCAN bands, with their saddles and descents, in our DFT code, 17 runs (177 atoms): 426 to 7,221 s each on 4 vCPUs (AMD EPYC, AMD EPYC 9755, Intel Xeon).", "r²SCAN saddle search and single point, in our DFT code (177 atoms): 346 s on 8 vCPUs (AMD EPYC 9755).", "single points in HSE06, DD-PBE0, HISS, with the search for lower states, in our DFT code, 2 runs (177 atoms): 41 to 90 s each on one H100.", "HSE06 saddle search and single point, in our DFT code (177 atoms): 35 s on one H100.", "r²SCAN relaxation and single point, in our DFT code (177 atoms): 252 s on 8 vCPUs (AMD EPYC 9755).", "HSE06 relaxation and single point, in our DFT code (177 atoms): 27 s on one H100.", "the whole cell's rough r²SCAN force constants, by finite differences, in our DFT code, 3 runs (177 atoms): 234 to 255 s each on one H100.", "single points in r²SCAN, HSE06, DD-PBE0, HISS, with the search for lower states, in our DFT code, 2 runs (177 atoms): 51 to 62 s each on one H100."]}